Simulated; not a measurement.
{"material": "Pna2₁ ZnSiN₂(100) on C2/m MgV₂O₆(001)", "family": "junctions of semiconductors and insulators", "design": {"substrate": "MgV2O6", "film": "ZnSiN2", "fit": 1}, "method": "One abrupt interface between two stoichiometric slabs in vacuum, at 0 K, with the film strained to the substrate. Indices are on the axes of each space group's standard setting. Each crystal was relaxed beforehand in r²SCAN+rVV10 in VASP. The learned potential PET-MAD ranked its faces and endings, and with D3 chose the arrangement, and but for magnetic metals and some other magnets set the film's thinning and inner displacements and each slab's far face, which DFT holds as they are. r²SCAN+rVV10 in our DFT code (PAW, 480 eV, dipole correction) relaxed up to 6 Å on each side of the interface, and the same atoms of each slab alone, for up to three pairs of endings. The values are those of the pair with the highest work of separation less the cost of its two cuts, which is the potential's less what the bare slabs gain in DFT. Band edges are those of the unstrained bulk crystals in HSE06, plus any spin–orbit shift from r²SCAN in VASP, lined up by the atoms' potentials in each slab's middle, and followed to the interface along any field there.", "check_against_measurements": {"summary": "The valence offsets were compared with published measurements on 103 pairs, whatever face was measured, and the conduction offsets on 40, many of them derived from measured gaps. They were 0.91 and 0.93 eV off (root mean square). Half of the valence offsets were within 0.38 eV, but 19 missed by over 1 eV, and the worst by 3.9 eV. Sorted afterwards, those with a face that is said to be made neutral by a partly filled plane, or with a warning of a field, did no better than predicting no change, and those with a gap of over 6 eV were about 1.2 eV off. The work and the dipole are unchecked. About a fifth of the library was added after this comparison: most of its magnets, ordered alloys and semimetals, every crystal of over 24 atoms, and those with Pr, Nd or a noble gas.", "properties": {"valence offset": {"bar": "missed, with a mean error in a change of 0.92 eV, against a bar of 0.35 and 1.76 for predicting no change", "least_change_taken_as_resolved": "0.95 eV"}, "conduction offset": {"bar": "missed, with a mean error in a change of 0.70 eV, against a bar of 0.35 and 1.42 for predicting no change", "least_change_taken_as_resolved": "0.95 eV"}}}, "known_limit": "Our DFT code often warns that a k-mesh, which is shifted off Γ, lacks the crystal's symmetry. For 107 bulk crystals with that warning, the HSE06 gaps were within 0.1 eV of VASP's. Its effect on the slabs is untested.", "warnings": ["Nothing tests how far the two crystals would react in time, or whether this interface could be grown. Other faces, endings or oxygen contents can give very different values."], "caution": "Some of these results are doubtful; see the notes after them.", "substrate": {"formula": "MgV2O6", "space_group": "C2/m", "lattice_lengths_A": [9.242, 3.469, 6.634], "face": "(001)", "cells_in_the_ending": 1, "outer_planes_before_relaxing": "O, V at 0.5 Å, O at 0.9 Å, O at 2.0 Å", "on_the_relaxed_bare_face": "each element's outermost atom lies at a depth of 0.0 Å for O, 0.6 Å for V and 2.8 Å for Mg", "hse06_gap_eV": 3.98, "r2scan_rvv10_gap_without_spin_orbit_coupling_eV": 2.85, "spin_orbit_coupling_included": false, "bare_ionisation_energy_eV": 8.02, "bare_electron_affinity_eV": 4.04}, "film": {"formula": "ZnSiN2", "space_group": "Pna2_1", "lattice_lengths_A": [5.229, 6.244, 5.019], "face": "(100)", "cells_in_the_ending": 1, "outer_planes_before_relaxing": "ZnSiN₂, ZnSiN₂ at 1.0 Å, ZnSiN₂ at 2.8 Å", "on_the_relaxed_bare_face": "each element's outermost atom lies at a depth of 0.0 Å for N, 0.2 Å for Zn and 0.5 Å for Si", "note": "The lattice lengths are the unstrained crystal's, and the bare levels the strained film's.", "hse06_gap_eV": 4.88, "r2scan_rvv10_gap_without_spin_orbit_coupling_eV": 3.86, "spin_orbit_coupling_included": true, "bare_ionisation_energy_eV": 7.02, "bare_electron_affinity_eV": 2.14}, "fit": "2 cells of ZnSiN₂(100) on 4 of MgV₂O₆(001), with [001] along [110], in 64.1 Å² and 220 atoms; the film is strained by +4.0% and −1.7% in the plane and −1.0% along its normal", "values": {"valence_offset_eV": 1.17, "conduction_offset_eV": 2.07, "work_of_separation_J_per_m2": 1.28, "shortest_distance_across_A": 1.66, "interface_dipole_eV": 0.17, "alignment": "staggered (type II), with the lower conduction edge in MgV₂O₆ and the higher valence edge in ZnSiN₂"}, "standard_errors": {}, "definitions": {"valence_offset_eV": "The film's valence edge less the substrate's.", "conduction_offset_eV": "The film's conduction edge less the substrate's.", "work_of_separation_J_per_m2": "The energy to part the interface into two relaxed slabs, with the film still strained.", "shortest_distance_across_A": "The shortest distance between an atom of the substrate and one of the film.", "interface_dipole_eV": "How far joining raises the film's levels against the substrate's, from where a common vacuum level puts them."}, "search": ["the learned potential PET-MAD, with D3's dispersion, relaxed 32 placings, and has a work of separation of 1.27 J/m² for this one", "MgV₂O₆ ends, before relaxing and in one cell of its face, in O, V at 0.5 Å, O at 0.9 Å, O at 2.0 Å", "ZnSiN₂ ends, before relaxing and in one cell of its face, in ZnSiN₂, ZnSiN₂ at 1.0 Å, ZnSiN₂ at 2.8 Å"], "other_endings": [], "bonding": "shortest distance across 1.66 Å (Si–O, the film's atom first); contacts within 1.17 times their covalent radii and 0.7 Å of both atoms' shortest: Si–O 1.6 per nm² at 1.66 Å, N–V 4.7 per nm² at 1.89–2.62 Å, Zn–O 3.1 per nm² at 2.06–2.16 Å", "structure": {"cell_A": [[-1.734, 4.621, 0.0], [-12.141, -4.621, 0.0], [0.0, 0.0, 50.4]], "symbols": "O V O O Mg O O V O O V O O Mg O O V O O V O O Mg O O V O O V O O Mg O O V O O V O O Mg O O V O O V O O Mg O O V O O V O O Mg O O V O O V O O Mg O O V O O V O O Mg O O V O O V O O Mg O O V O O V O O Mg O O V O O V O O Mg O O V O N Zn Si N N Si Zn N N Zn Si N N Si Zn N N Zn Si N N Si Zn N N Zn Si N N Si Zn N N Zn Si N N Si Zn N N Zn Si N N Si Zn N N Zn Si N N Si Zn N N Zn Si N N Si Zn N N Zn Si N N Si Zn N N Zn Si N N Si Zn N N Zn Si N N Si Zn N N Zn Si N N Si Zn N N Zn Si N N Si Zn N N Zn Si N N Si Zn N", "substrate_atoms": 108, "positions_from_the_learned_potential_A": [[-8.67, 1.05, 7.21], [-6.93, 1.29, 7.86], [-5.2, -1.78, 8.34], [-6.93, 0.37, 9.26], [-5.21, -0.68, 10.02], [-6.94, -1.82, 10.73], [-8.67, 0.35, 11.77], [-8.67, 1.97, 12.17], [-6.94, 2.22, 12.72], [-6.94, -0.96, 13.47], [-5.2, -0.69, 14.0], [-8.67, 0.94, 14.4], [-5.2, -1.52, 15.46], [-8.67, 1.96, 16.13], [-6.94, 0.83, 16.8], [-6.94, -1.63, 17.87], [-6.94, -0.0, 18.26], [-8.67, 0.26, 18.8], [-6.94, 1.7, 19.54], [-8.66, 1.98, 20.03], [-6.91, -1.02, 20.42], [-8.61, 1.15, 21.47], [-10.22, 0.01, 22.25], [-5.15, -1.08, 23.03], [-6.84, 1.04, 23.84], [-6.84, 2.55, 24.41], [-6.74, -1.38, 24.95], [-5.2, 1.05, 7.21], [-3.47, 1.29, 7.86], [-3.46, 2.84, 8.34], [-3.47, 0.37, 9.26], [-3.47, 3.94, 10.02], [-5.2, 2.8, 10.73], [-5.2, 0.35, 11.77], [-5.2, 1.97, 12.17], [-3.47, 2.22, 12.72], [-3.47, -0.96, 13.47], [-3.47, 3.93, 14.0], [-5.2, 0.94, 14.4], [-3.47, 3.1, 15.46], [-5.2, 1.96, 16.13], [-3.47, 0.83, 16.8], [-5.2, 2.99, 17.87], [-3.47, -0.0, 18.26], [-5.2, 0.26, 18.8], [-3.47, 1.7, 19.54], [-5.22, 1.99, 20.03], [-3.53, -1.01, 20.41], [-5.23, 1.13, 21.47], [-6.86, 0.0, 22.13], [-4.09, 3.17, 22.7], [-3.34, 1.08, 24.09], [-3.68, 2.7, 24.19], [-5.22, 3.03, 25.05], [-1.73, 1.05, 7.21], [-12.14, -3.34, 7.86], [-12.14, -1.78, 8.34], [-12.14, -4.25, 9.26], [-12.14, -0.68, 10.02], [-1.73, 2.8, 10.73], [-1.73, 0.35, 11.77], [-1.73, 1.97, 12.17], [-12.14, -2.4, 12.72], [-1.73, 3.66, 13.47], [-12.14, -0.69, 14.0], [-1.73, 0.94, 14.4], [-12.14, -1.52, 15.46], [-1.73, 1.96, 16.13], [-12.14, -3.79, 16.8], [-1.73, 2.99, 17.87], [-1.73, 4.62, 18.26], [-1.73, 0.26, 18.8], [-12.14, -2.92, 19.54], [-1.74, 1.9, 20.13], [-1.71, 3.5, 20.62], [-1.69, 1.04, 21.59], [-3.63, 0.04, 22.2], [-11.74, -0.47, 23.59], [-12.3, -2.78, 24.8], [-12.69, -1.16, 24.76], [-2.14, 3.76, 24.07], [-10.41, -3.57, 7.21], [-10.4, 1.29, 7.86], [-8.67, -1.78, 8.34], [-10.4, 0.37, 9.26], [-8.68, -0.68, 10.02], [-10.41, -1.82, 10.73], [-12.14, 0.35, 11.77], [-10.4, -2.65, 12.17], [-8.67, -2.4, 12.72], [-10.41, -0.96, 13.47], [-8.67, -0.69, 14.0], [-10.41, -3.69, 14.4], [-8.67, -1.52, 15.46], [-10.41, -2.66, 16.13], [-10.41, 0.83, 16.8], [-10.41, -1.63, 17.87], [-10.41, -0.0, 18.26], [-12.14, 0.26, 18.8], [-8.67, -2.92, 19.54], [-10.4, -2.67, 20.1], [-10.44, -1.07, 20.53], [-10.45, -3.51, 21.56], [-12.11, -4.53, 22.22], [-8.55, -1.14, 22.76], [-9.78, 1.09, 23.88], [-8.23, -1.96, 24.19], [-9.47, -1.77, 25.41], [-4.19, 0.04, 43.19], [-5.38, 2.86, 42.97], [-2.42, 3.97, 42.66], [-1.36, 0.83, 42.88], [-3.44, 2.66, 42.45], [-3.03, 0.94, 42.37], [-12.03, -2.47, 42.42], [-12.94, -0.68, 42.15], [-2.97, 0.53, 40.62], [-3.86, 3.3, 40.43], [-12.93, -0.14, 40.44], [-11.64, -3.09, 40.35], [-5.26, 1.97, 39.83], [-4.48, 0.41, 39.73], [-1.44, 1.56, 39.7], [-1.98, 3.52, 39.56], [-4.15, 0.06, 38.05], [-5.35, 2.72, 37.93], [-2.32, 3.89, 37.88], [-1.36, 0.82, 37.78], [-3.41, 2.69, 37.24], [-2.97, 1.0, 37.13], [-12.06, -2.48, 37.09], [-12.95, -0.66, 36.97], [-2.98, 0.5, 35.46], [-3.82, 3.29, 35.33], [-12.94, -0.15, 35.29], [-11.65, -3.09, 35.19], [-5.27, 1.98, 34.65], [-4.48, 0.42, 34.55], [-1.45, 1.56, 34.5], [-1.98, 3.53, 34.38], [-4.15, 0.06, 32.87], [-5.35, 2.72, 32.75], [-2.32, 3.89, 32.7], [-1.36, 0.82, 32.6], [-3.41, 2.69, 32.06], [-2.97, 1.0, 31.96], [-12.06, -2.48, 31.92], [-12.95, -0.66, 31.79], [-2.97, 0.5, 30.27], [-3.83, 3.28, 30.13], [-12.93, -0.17, 30.12], [-11.67, -3.11, 30.05], [-5.24, 1.99, 29.43], [-4.5, 0.42, 29.35], [-1.42, 1.54, 29.4], [-1.95, 3.5, 29.17], [-4.1, 0.04, 27.66], [-5.4, 2.69, 27.38], [-2.2, 3.83, 27.46], [-1.27, 0.75, 27.4], [-3.27, 2.64, 26.79], [-2.89, 1.06, 27.11], [-11.96, -2.6, 26.81], [-12.82, -0.65, 26.58], [-10.26, -2.27, 43.19], [-11.45, 0.55, 42.97], [-8.49, 1.66, 42.66], [-7.43, -1.48, 42.88], [-9.51, 0.35, 42.45], [-9.1, -1.37, 42.37], [-5.96, -0.16, 42.42], [-6.87, 1.63, 42.15], [-9.04, -1.78, 40.62], [-9.93, 0.99, 40.43], [-6.86, 2.17, 40.44], [-5.57, -0.78, 40.35], [-11.33, -0.34, 39.83], [-10.55, -1.9, 39.73], [-7.51, -0.76, 39.7], [-8.05, 1.21, 39.56], [-10.22, -2.25, 38.05], [-11.42, 0.41, 37.93], [-8.39, 1.58, 37.88], [-7.43, -1.49, 37.78], [-9.48, 0.38, 37.24], [-9.04, -1.31, 37.13], [-5.99, -0.17, 37.09], [-6.88, 1.65, 36.97], [-9.05, -1.81, 35.46], [-9.89, 0.98, 35.33], [-6.87, 2.16, 35.29], [-5.58, -0.78, 35.19], [-11.34, -0.33, 34.65], [-10.55, -1.89, 34.55], [-7.52, -0.75, 34.5], [-8.05, 1.22, 34.38], [-10.22, -2.25, 32.87], [-11.42, 0.41, 32.75], [-8.39, 1.58, 32.7], [-7.43, -1.49, 32.6], [-9.48, 0.38, 32.06], [-9.04, -1.31, 31.96], [-5.99, -0.17, 31.92], [-6.88, 1.65, 31.79], [-9.07, -1.82, 30.3], [-9.88, 0.99, 30.14], [-6.85, 2.16, 30.1], [-5.56, -0.77, 30.01], [-11.34, -0.33, 29.51], [-10.58, -1.89, 29.43], [-7.53, -0.71, 29.36], [-8.05, 1.24, 29.24], [-10.28, -2.29, 27.79], [-11.38, 0.44, 27.54], [-8.42, 1.6, 27.54], [-7.52, -1.49, 27.52], [-9.51, 0.38, 27.07], [-9.15, -1.25, 26.95], [-6.44, -0.11, 26.56], [-6.95, 1.73, 26.61]], "relaxed_positions_A": [[-8.67, 1.05, 7.21], [-6.93, 1.29, 7.86], [-5.2, -1.78, 8.34], [-6.93, 0.37, 9.26], [-5.21, -0.68, 10.02], [-6.94, -1.82, 10.73], [-8.67, 0.35, 11.77], [-8.67, 1.97, 12.17], [-6.94, 2.22, 12.72], [-6.94, -0.96, 13.47], [-5.2, -0.69, 14.0], [-8.67, 0.94, 14.4], [-5.2, -1.52, 15.46], [-8.67, 1.96, 16.13], [-6.94, 0.83, 16.8], [-6.94, -1.63, 17.87], [-6.94, -0.0, 18.26], [-8.67, 0.26, 18.8], [-6.94, 1.7, 19.54], [-8.66, 1.97, 20.05], [-6.91, -1.02, 20.41], [-8.61, 1.15, 21.49], [-10.19, -0.03, 22.28], [-5.18, -1.12, 23.03], [-6.83, 1.0, 23.84], [-6.85, 2.5, 24.44], [-6.75, -1.41, 24.95], [-5.2, 1.05, 7.21], [-3.47, 1.29, 7.86], [-3.46, 2.84, 8.34], [-3.47, 0.37, 9.26], [-3.47, 3.94, 10.02], [-5.2, 2.8, 10.73], [-5.2, 0.35, 11.77], [-5.2, 1.97, 12.17], [-3.47, 2.22, 12.72], [-3.47, -0.96, 13.47], [-3.47, 3.93, 14.0], [-5.2, 0.94, 14.4], [-3.47, 3.1, 15.46], [-5.2, 1.96, 16.13], [-3.47, 0.83, 16.8], [-5.2, 2.99, 17.87], [-3.47, -0.0, 18.26], [-5.2, 0.26, 18.8], [-3.47, 1.7, 19.54], [-5.22, 1.98, 20.05], [-3.52, -1.02, 20.43], [-5.23, 1.11, 21.48], [-6.85, -0.06, 22.16], [-4.08, 3.14, 22.69], [-3.36, 1.04, 24.09], [-3.69, 2.67, 24.19], [-5.22, 3.02, 25.02], [-1.73, 1.05, 7.21], [-12.14, -3.34, 7.86], [-12.14, -1.78, 8.34], [-12.14, -4.25, 9.26], [-12.14, -0.68, 10.02], [-1.73, 2.8, 10.73], [-1.73, 0.35, 11.77], [-1.73, 1.97, 12.17], [-12.14, -2.4, 12.72], [-1.73, 3.66, 13.47], [-12.14, -0.69, 14.0], [-1.73, 0.94, 14.4], [-12.14, -1.52, 15.46], [-1.73, 1.96, 16.13], [-12.14, -3.79, 16.8], [-1.73, 2.99, 17.87], [-1.73, 4.62, 18.26], [-1.73, 0.26, 18.8], [-12.14, -2.92, 19.54], [-1.73, 1.9, 20.16], [-1.7, 3.49, 20.65], [-1.67, 1.02, 21.6], [-3.64, -0.0, 22.25], [-11.83, -0.47, 23.49], [-12.28, -2.78, 24.79], [-12.68, -1.17, 24.75], [-2.16, 3.72, 24.09], [-10.41, -3.57, 7.21], [-10.4, 1.29, 7.86], [-8.67, -1.78, 8.34], [-10.4, 0.37, 9.26], [-8.68, -0.68, 10.02], [-10.41, -1.82, 10.73], [-12.14, 0.35, 11.77], [-10.4, -2.65, 12.17], [-8.67, -2.4, 12.72], [-10.41, -0.96, 13.47], [-8.67, -0.69, 14.0], [-10.41, -3.69, 14.4], [-8.67, -1.52, 15.46], [-10.41, -2.66, 16.13], [-10.41, 0.83, 16.8], [-10.41, -1.63, 17.87], [-10.41, -0.0, 18.26], [-12.14, 0.26, 18.8], [-8.67, -2.92, 19.54], [-10.4, -2.65, 20.09], [-10.43, -1.03, 20.51], [-10.46, -3.46, 21.55], [-12.06, -4.54, 22.29], [-8.53, -1.18, 22.75], [-9.79, 1.03, 23.91], [-8.23, -2.0, 24.2], [-9.48, -1.76, 25.39], [-4.2, 0.04, 43.18], [-5.4, 2.86, 42.96], [-2.44, 3.98, 42.65], [-1.38, 0.83, 42.88], [-3.45, 2.66, 42.44], [-3.04, 0.94, 42.36], [-12.05, -2.47, 42.42], [-12.96, -0.67, 42.14], [-2.98, 0.53, 40.61], [-3.87, 3.3, 40.42], [-12.95, -0.13, 40.43], [-11.66, -3.09, 40.34], [-5.27, 1.98, 39.82], [-4.49, 0.41, 39.72], [-1.46, 1.56, 39.69], [-1.99, 3.52, 39.55], [-4.16, 0.07, 38.04], [-5.36, 2.72, 37.92], [-2.33, 3.89, 37.87], [-1.38, 0.82, 37.77], [-3.42, 2.69, 37.23], [-2.98, 1.01, 37.13], [-12.07, -2.48, 37.09], [-12.97, -0.65, 36.96], [-2.99, 0.5, 35.45], [-3.84, 3.3, 35.33], [-12.96, -0.15, 35.28], [-11.66, -3.09, 35.18], [-5.28, 1.98, 34.64], [-4.5, 0.43, 34.54], [-1.46, 1.57, 34.49], [-1.99, 3.53, 34.37], [-4.16, 0.07, 32.86], [-5.36, 2.72, 32.74], [-2.33, 3.89, 32.69], [-1.38, 0.82, 32.59], [-3.42, 2.69, 32.05], [-2.98, 1.01, 31.95], [-12.07, -2.48, 31.91], [-12.97, -0.65, 31.78], [-2.99, 0.5, 30.25], [-3.85, 3.28, 30.12], [-12.95, -0.17, 30.11], [-11.68, -3.11, 30.03], [-5.26, 1.99, 29.42], [-4.52, 0.42, 29.34], [-1.44, 1.55, 29.39], [-1.97, 3.5, 29.16], [-4.15, 0.04, 27.64], [-5.41, 2.68, 27.4], [-2.22, 3.82, 27.45], [-1.31, 0.74, 27.37], [-3.3, 2.64, 26.78], [-2.93, 1.04, 27.06], [-11.98, -2.62, 26.82], [-12.84, -0.67, 26.57], [-10.28, -2.27, 43.18], [-11.47, 0.55, 42.96], [-8.51, 1.66, 42.65], [-7.45, -1.48, 42.88], [-9.52, 0.35, 42.44], [-9.11, -1.37, 42.36], [-5.98, -0.16, 42.42], [-6.89, 1.64, 42.14], [-9.05, -1.78, 40.61], [-9.94, 0.99, 40.42], [-6.88, 2.18, 40.43], [-5.59, -0.78, 40.34], [-11.34, -0.34, 39.82], [-10.56, -1.9, 39.72], [-7.53, -0.75, 39.69], [-8.06, 1.21, 39.55], [-10.23, -2.24, 38.04], [-11.44, 0.41, 37.92], [-8.4, 1.58, 37.87], [-7.45, -1.49, 37.77], [-9.49, 0.38, 37.23], [-9.05, -1.3, 37.13], [-6.0, -0.17, 37.09], [-6.9, 1.66, 36.96], [-9.07, -1.81, 35.45], [-9.91, 0.99, 35.33], [-6.89, 2.16, 35.28], [-5.59, -0.77, 35.18], [-11.35, -0.33, 34.64], [-10.57, -1.89, 34.54], [-7.53, -0.74, 34.49], [-8.06, 1.22, 34.37], [-10.23, -2.24, 32.86], [-11.44, 0.41, 32.74], [-8.4, 1.58, 32.69], [-7.45, -1.49, 32.59], [-9.49, 0.38, 32.05], [-9.05, -1.3, 31.95], [-6.0, -0.17, 31.91], [-6.9, 1.66, 31.78], [-9.08, -1.82, 30.29], [-9.89, 0.99, 30.13], [-6.87, 2.16, 30.1], [-5.57, -0.77, 30.0], [-11.36, -0.33, 29.49], [-10.59, -1.89, 29.42], [-7.55, -0.72, 29.35], [-8.05, 1.24, 29.22], [-10.28, -2.29, 27.77], [-11.39, 0.43, 27.53], [-8.42, 1.6, 27.51], [-7.53, -1.49, 27.5], [-9.52, 0.38, 27.04], [-9.15, -1.25, 26.93], [-6.35, -0.11, 26.63], [-6.95, 1.73, 26.58]], "largest_force_eV_per_A": 0.032}, "notes_on_the_results": {"warnings": ["The crystals have begun to react or mix, and the values include that. These atoms have lost at least half of their shortest bonds to their own crystal, and are bonded to the other: 1 O of MgV₂O₆ (from V to Si)."]}, "run_times": ["structure search with the learned potential PET-MAD and D3 (220 atoms): 566 s on 16 vCPUs (AMD EPYC).", "r²SCAN+rVV10 potentials and edges of a bulk crystal in our DFT code, 2 runs (9 to 16 atoms): 5 to 6 s each on 16 vCPUs (AMD EPYC).", "HSE06 band edges of a bulk crystal in our DFT code, 2 runs (9 to 16 atoms): 11 to 12 s each on 16 vCPUs (Intel Xeon).", "r²SCAN+rVV10 relaxation of a slab in our DFT code, 3 runs (108 to 220 atoms): 85 to 834 s each on 16 vCPUs (Intel Xeon).", "r²SCAN+rVV10 single point of a slab in our DFT code, 3 runs (108 to 220 atoms): 48 to 253 s each on 16 vCPUs (Intel Xeon)."]}